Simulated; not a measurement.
{"series": "Adsorption of trimethylsilyl compounds, Me3SiX, on amorphous HfO₂ with 6.7 OH per nm², beyond DFT", "what_changes": "the group X", "about": "These values are gathered from the members' own records, and the series may have further members that aren't given here. A pair of members is compared in the methods that have both. The methods disagree on it if two put it in opposite orders, each by more than any stated margin, and it's otherwise too close to tell if one is within that margin. Signs are counted likewise. A percentage is null where the mean size is within the margin. Agreement between methods doesn't show that they're right.", "quantities": [{"quantity": "adsorption energy, in eV", "methods_and_checks": ["Plane-wave PAW DFT, with one adsorbate in a periodic slab's cell. A learned potential proposed the poses, r²SCAN+rVV10 relaxed the best, and the other functionals took its lowest structure, which they relaxed again on metals and left as it was elsewhere, so another form may be lower in them. Each value is for the lowest structure found in which the adsorbate stays whole, counted from the clean slab and the free adsorbate, and is negative for binding. A member that reacted in every start, or in effect in its lowest structure, is missing. Reactions weren't searched for and no barrier was calculated, so a member with no remark on a lower product may be only metastable too. Members can also differ in their cell, as each one's coverage shows, and unlike surfaces in their slab's thickness and in how fully they're ended. The methods beyond DFT are single points on r²SCAN+rVV10's structures. The RPA takes the whole slab and PBEsol's orbitals, and rSE adds renormalised single excitations. A CCSD(T)-corrected value is RPA+rSE's on the slab, or failing that r²SCAN+rVV10's, plus CCSD(T)'s difference from it on a capped cluster."], "members": [{"member": "SiMe3Cl", "note": "0.8 per nm²; Cl bonded to the surface's Hf at 3.07 Å, reaching below the outermost atoms; in r²SCAN+rVV10 its class is unchecked against measurements; in RPA+rSE its class is unchecked against measurements", "RPA+rSE": -0.83, "RPA": -0.64, "r²SCAN+rVV10": -0.86, "rev-vdW-DF2": -0.72, "RPBE-D3": -0.82, "HSE06-D3": -1.03, "ωB97M-V": -0.94}, {"member": "SiMe3(OMe)", "note": "0.8 per nm²; O bonded to the surface's Hf at 2.39 Å, reaching below the outermost atoms; in r²SCAN+rVV10 its class is unchecked against measurements; in RPA+rSE its class is unchecked against measurements", "RPA+rSE": -1.28, "RPA": -1.0, "r²SCAN+rVV10": -1.28, "rev-vdW-DF2": -1.05, "RPBE-D3": -1.14, "HSE06-D3": -1.4, "ωB97M-V": -1.41}, {"member": "SiMe3(NMe2)", "note": "0.8 per nm²; N bonded to the surface's Hf at 2.67 Å, reaching below the outermost atoms; in r²SCAN+rVV10 its class is unchecked against measurements; in RPA+rSE its class is unchecked against measurements", "RPA+rSE": -1.21, "RPA": -0.89, "r²SCAN+rVV10": -1.18, "rev-vdW-DF2": -0.92, "RPBE-D3": -1.08, "HSE06-D3": -1.29, "ωB97M-V": -1.32}], "agreement": {"margin": 0.05, "all methods": {"on_each_member's_sign": {"agree": 3, "disagree": 0}, "on_each_pair's_order": {"agree": 3, "disagree": 0}}, "RPA against RPA+rSE": {"on_each_member's_sign": {"agree": 3, "disagree": 0}, "on_each_pair's_order": {"agree": 3, "disagree": 0}, "mean_difference": 0.263, "mean_absolute_difference_as_percent_of_the_mean_size": 23.8, "mean_absolute_difference_in_changes_between_members_as_percent_of_their_mean_size": 28.9}, "r²SCAN+rVV10 against RPA+rSE": {"on_each_member's_sign": {"agree": 3, "disagree": 0}, "on_each_pair's_order": {"agree": 3, "disagree": 0}, "mean_difference": 0.0, "mean_absolute_difference_as_percent_of_the_mean_size": 1.8, "mean_absolute_difference_in_changes_between_members_as_percent_of_their_mean_size": 13.3}, "rev-vdW-DF2 against RPA+rSE": {"on_each_member's_sign": {"agree": 3, "disagree": 0}, "on_each_pair's_order": {"agree": 3, "disagree": 0}, "mean_difference": 0.21, "mean_absolute_difference_as_percent_of_the_mean_size": 19.0, "mean_absolute_difference_in_changes_between_members_as_percent_of_their_mean_size": 40.0}, "RPBE-D3 against RPA+rSE": {"on_each_member's_sign": {"agree": 3, "disagree": 0}, "on_each_pair's_order": {"agree": 3, "disagree": 0}, "mean_difference": 0.0933, "mean_absolute_difference_as_percent_of_the_mean_size": 8.4, "mean_absolute_difference_in_changes_between_members_as_percent_of_their_mean_size": 28.9}, "HSE06-D3 against RPA+rSE": {"on_each_member's_sign": {"agree": 3, "disagree": 0}, "on_each_pair's_order": {"agree": 3, "disagree": 0}, "mean_difference": -0.133, "mean_absolute_difference_as_percent_of_the_mean_size": 12.0, "mean_absolute_difference_in_changes_between_members_as_percent_of_their_mean_size": 26.7}, "ωB97M-V against RPA+rSE": {"on_each_member's_sign": {"agree": 3, "disagree": 0}, "on_each_pair's_order": {"agree": 3, "disagree": 0}, "mean_difference": -0.117, "mean_absolute_difference_as_percent_of_the_mean_size": 10.5, "mean_absolute_difference_in_changes_between_members_as_percent_of_their_mean_size": 4.4}}}]}